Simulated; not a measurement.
{"formula": "BiCu2O3", "space_group": "C2/m", "property": "orbital make-up of the electronic states", "method": {"name": "r²SCAN+U (U = 3 eV on Cu), with Löwdin's projections of the states", "program": "our DFT code", "known_error": "In our tests on eleven compounds of Cr to Ni, VASP's U, which acts on other orbitals than our DFT code's, gave the d states 1 to 9 points more of the valence edge, in one made the lowest empty state another band's, and moved the d states' centre up by up to 0.4 eV and the anion's p down by up to 0.6 in the five where those were compared, while another choice of orbitals often changes a share by 10 to 60% of itself."}, "notes": ["Our DFT code projects the states on free atoms' orbitals, made orthogonal by Löwdin's method, and our own script averages over energy, so counts and shares are approximate.", "A shell's centre is the mean energy of the middle 80% of its filled states, over all its element's atoms, and its marks are the means around their 10% and 90% points. Its count includes its share of the bonds, so a formally empty shell has one too.", "What a shell has below the lowest energy that is counted, as in the 2s bands of N, O and F, is left out, so its count can be short.", "Energies are from the Fermi level, and states are counted down to −12 eV, or −17 for Bi 6s. A shell may have gaps between its marks, so its centre is a mean and needn't be a level. Weight in a distant band can pull a mark far out, and the centre too.", "The U lowers the filled states of the shell that it acts on and raises the empty ones, so these figures depend on its size.", "Densities of states are of both spins, and are converged to about 5%, except beside narrow peaks and in dips. Those at the Fermi level are averaged over about 0.1 eV, so beside a steep edge they take in its tail.", "The rest of the states lies in shells that aren't named, such as most elements' outer s, or in no orbital, as between the atoms. Most metals' empty p shells aren't projected on, so their neighbours' counts and shares take in part of that weight.", "These states are calculated without spin–orbit coupling, which would split Bi 6p.", "The remaining notes are on the crystal's structure and ground state.", "r²SCAN+U can choose the wrong magnetic order, or give one to a crystal that really has none."], "caution": "The crystal's structure or ground state is in some doubt; see the notes after the results.", "values": {"filled_shells": {"Bi 6s": {"electrons_per_atom": 1.8, "centre_eV": -9.39, "lower_mark_eV": -11.1, "upper_mark_eV": -2.3}, "Bi 6p": {"electrons_per_atom": 1.4, "centre_eV": -4.74, "lower_mark_eV": -6.7, "upper_mark_eV": -1.8}, "Cu 3d": {"electrons_per_atom": 9.5, "centre_eV": -3.6, "lower_mark_eV": -5.7, "upper_mark_eV": -1.8}, "O 2p": {"electrons_per_atom": 5.1, "centre_eV": -4.05, "lower_mark_eV": -6.6, "upper_mark_eV": -1.4}}, "states_at_the_fermi_level_per_eV_per_atom": 0.038, "mean_states_per_eV_per_atom_in_ranges_from_the_fermi_level": {"−1.5 to 0 eV": 0.34, "−0.3 to 0 eV": 0.1, "0 to 0.3 eV": 0.074, "0 to 1.5 eV": 0.11}, "shares_at_the_fermi_level_percent": {"Cu 3d": 55, "O 2p": 33, "Bi 6p": 2, "Bi 6s": 1, "the rest": 9}, "states_at_the_fermi_level_per_eV_per_atom_of_its_element": {"Bi 6s": 0.001, "Bi 6p": 0.005, "Cu 3d": 0.062, "O 2p": 0.024}}, "structure": {"cell": {"a": 9.171, "b": 6.399, "c": 6.074, "beta": 116.32}, "sites": [["Bi", "4i", 0.3708, 0, 0.6546], ["Cu", "2a", 0, 0, 0], ["Cu", "2c", 0, 0, 0.5], ["Cu", "4e", 0.25, 0.25, 0], ["O", "4g", 0, 0.2867, 0], ["O", "8j", 0.1732, 0.2038, 0.6571]], "relaxed_in": "r²SCAN+U (U = 3 eV on Cu)", "starting_structure": "a guess, made by putting other elements into another crystal's structure, and relaxing or resizing it with learned potentials"}, "ground_state": {"method": "r²SCAN+U", "program": "our DFT code", "energy_above_hull_meV_per_atom": 97, "magnetic_order": "ferrimagnetic", "kind_of_order_is_decided_in_this_method": false}, "notes_on_the_results": {"notes": ["Within 1.5 eV of the Fermi level the density of states, per eV and atom and averaged over about 0.1 eV, is highest (0.66) at the lower end of that range. Within 1.5 eV of the Fermi level it is lowest (0.011) at the upper end of that range.", "The remaining notes are on the crystal's structure and ground state.", "The crystal's relaxation began in space group P2_1/c with 24 atoms in the primitive cell, and ended within 0.03 Å of the higher symmetry of space group C2/m.", "The electrons with a U may settle in several states, and this is the lowest that a search found in this cell.", "The crystal comes out as a metal with its U, which suits insulators: a U favours moments, and an order of charges or orbitals that would open a gap can be missed."]}, "run_times": {"this_property": ["Our DFT code, r²SCAN+U single point with density of states (24 atoms, 100 k-points, 968-point k-mesh for the density of states, spin-polarised): 3.4 min on 16 vCPUs (Intel Xeon)."]}}